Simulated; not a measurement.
{"formula": "AgScP2O7", "space_group": "P2_1/c", "property": "band gap", "method": {"name": "HSE06, without phonons or spin–orbit coupling, but for the values that name the coupling", "program": "dft", "known_error": "In our tests on crystals other than halides to which it gave 4 to 6 eV, HSE06 missed 14 measured band gaps by 0.4 eV on average, nearly always too narrow, and 28 edges of absorption by as much, either way."}, "notes": ["Coordinates of k are in the reciprocal axes of the conventional cell."], "values": {"band_gap_eV": 5.3, "gap_type": "direct", "valence_top_at": "Γ", "conduction_bottom_at": "Γ", "least_direct_gap_eV": 5.3, "band_gap_with_spin_orbit_eV": 5.22}, "structure": {"cell": {"a": 7.446, "b": 8.224, "c": 9.851, "beta": 111.59}, "sites": [["Ag", "4e", 0.2043, 0.0249, 0.1886], ["Sc", "4e", 0.2405, 0.0081, 0.7462], ["P", "4e", 0.1772, 0.7108, 0.9515], ["P", "4e", 0.4231, 0.2462, 0.0409], ["O", "4e", 0.0421, 0.5881, 0.8491], ["O", "4e", 0.1372, 0.6148, 0.3945], ["O", "4e", 0.1918, 0.6994, 0.1085], ["O", "4e", 0.3161, 0.1354, 0.6001], ["O", "4e", 0.3164, 0.2113, 0.8805], ["O", "4e", 0.3815, 0.6592, 0.9428], ["O", "4e", 0.482, 0.0923, 0.1344]], "relaxed_in": "r²SCAN", "starting_structure": "a guess, made by putting other elements into another crystal's structure, and relaxing or resizing it with learned potentials"}, "ground_state": {"method": "r²SCAN", "program": "dft", "energy_above_hull_meV_per_atom": 0, "band_gap_eV": 3.9, "magnetic_order": "none"}, "notes_on_the_results": {"notes": ["The valence bands are as high at a point near k = (0.49, 0.33, 0.04), to within 0.01 eV.", "The gap with spin–orbit coupling is HSE06's, less the 0.08 eV that the coupling takes from the gap in r²SCAN on this structure."]}, "run_times": {"this_property": ["HSE06 single point with band energies (44 atoms, 12 k-points, bands at 7 k-points): 54 s on 16 vCPUs (AMD EPYC).", "r²SCAN+SOC single point with band energies (44 atoms, 3×3×3 k-mesh, with a search for the band edges over many further k-points): 41 s on 16 vCPUs (AMD EPYC).", "Together these used 25 vCPU-minutes.", "Of these, the runs added for a study of the band edges with spin–orbit coupling (methods run: r²SCAN+SOC) used 11 vCPU-minutes.", "A calculation may also rest on runs that weren't added for it."]}}